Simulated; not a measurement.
{"property": "how strain changes a point defect's energies", "host": "monoclinic ZrO2", "formula": "ZrO2", "defect": "F on a site of O paired with La on a site of Zr", "symbol": "F_O–La_Zr", "method": "Plane-wave PAW DFT, in a supercell of 144 sites with one k-point away from Γ, Gaussian smearing of 0.01 eV and no symmetry, at 0 K and without vibrations, dispersion or spin–orbit coupling. Each charge starts from its own lowest site, structure and spin, which a search of many sites, rebonded shapes and random moves had found in r²SCAN and HSE06, without strain and with an older build. HSE06 relaxed the atoms to 0.005 eV/Å without strain, and to 0.01 at each strain of the series. DD-r²SCAN and r²SCAN each moved the atoms again, without strain. Each method has its own lattice and elastic constants, and its cutoff's middle is 510 eV in HSE06, 570 eV in DD-r²SCAN and 570 eV in r²SCAN. DD-r²SCAN is a dielectric-dependent global hybrid on r²SCAN, whose 20.6% of exact exchange is the inverse of r²SCAN's optical permittivity. Each relaxed cell was searched for lower electronic states. A strained one starts from the unstrained structure and magnetic order, so another form may come lower under strain. Dipoles come from the stress less the perfect supercell's, averaged over the defect's own symmetry.", "known_error": "Against measurements, and as a share of their mean size, HSE06 missed the volumes of 12 dopants in Si, Ge, GaAs and diamond by 20% on average, the pressure shifts of 16 levels in Si, Ge, GaAs and InP by 19%, and the traceless dipoles of 6 defects in Si and diamond by 26%, with every clear sign right. Most of those levels' shifts are largely the band's own. No other host was checked, and so no oxide or nitride.", "definitions": "Strain and stress are positive in tension. The conventional cell's a lies along x and its b in the plane of x and y, and tensors are listed as xx, yy, zz, yz, xz and xy. The elastic dipole is minus the formation energy's slope in the strain, with the atoms' chemical potentials fixed. The relaxation volume is that energy's slope in the pressure, where 1 Å³ is 6.24 meV/GPa. It's the crystal's change of volume at a fixed number of sites. An atom's listed neighbours are only its nearest, and may leave out bonds that are over about a tenth longer. Under biaxial strain the crystal is a film on the named plane with a free face, and under uniaxial stress a bar along the named direction with free sides, both by linear elasticity. The values hold only for the printed form and its copies under the host's symmetry. Any form on an unlike site or along an unlike bond wasn't strained, though it can lie close in energy and have slopes of the other sign.", "notes": ["By the search it can also take the charge +1 and +2, at which it wasn't strained."], "host_crystal": {"space_group": "P2_1/c", "a_b_c_Å": {"HSE06": [5.15, 5.197, 5.323], "DD-r²SCAN": [5.135, 5.199, 5.305], "r²SCAN": [5.153, 5.225, 5.33]}, "β_in_HSE06_degrees": 99.6, "volume_per_atom_Å3": {"HSE06": 11.71, "DD-r²SCAN": 11.65, "r²SCAN": 11.8}, "bulk_modulus_GPa": {"HSE06": 203, "DD-r²SCAN": 185, "r²SCAN": 176}, "elastic_constants_in_HSE06_GPa": {"C11": 344, "C12": 177, "C13": 107, "C15": 45, "C22": 393, "C23": 170, "C25": -6, "C33": 293, "C35": 1, "C44": 87, "C46": -10, "C55": 92, "C66": 130}, "band_gap_eV": {"HSE06": 5.3, "DD-r²SCAN": 6.02, "r²SCAN": 4.15}, "gap_under_pressure_meV_per_GPa": {"HSE06": -3.6, "DD-r²SCAN": 1.9, "r²SCAN": 0.8}}, "states": [{"charge": 0, "net_spin_μB": 0, "structure_in_HSE06": {"point_group_within_0.1_Å": "1", "in_words": "One La has 6 O at 2.25 to 2.42 Å and 1 F at 2.45 Å, and lies 0.15 Å from a site of Zr, which in the perfect crystal has 7 neighbours at a mean 2.15 Å. One F has 2 Zr at 2.18 Å and 1 La at 2.45 Å, and lies 0.22 Å from a site of O, which in the perfect crystal has 3 neighbours at a mean 2.08 Å.", "nearest_atoms_Å": ["La 0.41 -0.40 1.09", "F -0.42 0.43 -1.06", "Zr 1.00 1.97 -1.69", "Zr -2.21 -0.82 -1.25", "O -1.49 -1.48 0.56", "O -0.77 1.39 1.77", "O 1.26 -1.92 2.57", "O 1.68 -1.95 -0.27", "O 1.65 0.82 2.77", "O 2.05 0.91 -0.11"]}, "Bader_charges_and_volumes_in_HSE06": "La +2.20 e and 16.4 Å³; F -0.81 e and 12.0 Å³; the perfect host's O -1.36 e and 12.7 Å³; the perfect host's Zr +2.73 e and 9.8 Å³", "elastic_dipole_eV": {"HSE06": [20.8, 20.3, 16.1, 0.6, 2.7, 0.6], "DD-r²SCAN": [20.3, 21.2, 14.4, 0.7, 3.4, 0.6], "r²SCAN": [19.3, 20.1, 13.6, 0.7, 3.2, 0.7]}, "relaxation_volume_Å3": {"HSE06": 14.3, "DD-r²SCAN": 13.9, "r²SCAN": 13.9}, "slopes_of_the_formation_energy": {"meV_per_%_of_biaxial_strain": {"(0 0 1)": {"HSE06": -247, "DD-r²SCAN": -257, "r²SCAN": -245}}, "meV_per_%_of_strain_under_uniaxial_stress": {"[1 0 0]": {"HSE06": -92, "DD-r²SCAN": -87, "r²SCAN": -82}}}}], "agreement_of_the_methods": "Each of the defect's volumes and slopes has 3 methods. Of the 3 that aren't close to zero, they agree on every sign, and their range is a median 5% of the largest size.", "series_in_HSE06": {"hydrostatic_pressure": {"volume_change_%": [-1.5, 0.0, 1.5], "pressure_GPa": [2.91, 0.0, -3.05], "band_gap_eV": [5.294, 5.296, 5.311], "charge_0": {"change_in_formation_energy_meV": [256, 0, -276], "mean_distance_from_La_to_its_6_nearest_O_Å": [2.33, 2.341, 2.353], "mean_distance_from_F_to_its_2_nearest_Zr_Å": [2.173, 2.184, 2.2]}}, "biaxial_strain_on_(0 0 1)": {"strain_%": [-2.0, -1.0, 0.0, 1.0, 2.0], "stress_GPa": [-8.19, -4.09, 0.0, 3.97, 7.74], "volume_change_per_unit_strain": 1.05, "band_gap_eV": [5.553, 5.396, 5.296, 5.226, 5.17], "charge_0": {"change_in_formation_energy_meV": [411, 234, 0, -250, -501], "mean_distance_from_La_to_its_6_nearest_O_Å": [2.33, 2.333, 2.341, 2.351, 2.362], "mean_distance_from_F_to_its_2_nearest_Zr_Å": [2.149, 2.164, 2.184, 2.207, 2.231]}}, "uniaxial_stress_along_[1 0 0]": {"strain_%": [-1.0, 0.0, 1.0], "stress_GPa": [-2.3, 0.0, 2.43], "volume_change_per_unit_strain": 0.47, "band_gap_eV": [5.296, 5.296, 5.285], "charge_0": {"change_in_formation_energy_meV": [85, 0, -98], "mean_distance_from_La_to_its_6_nearest_O_Å": [2.337, 2.341, 2.344], "mean_distance_from_F_to_its_2_nearest_Zr_Å": [2.177, 2.184, 2.193]}}}, "run_times": ["HSE06 relaxation and search for lower states of the perfect supercell, in the DFT code (144 atoms): 37 s on one H200.", "HSE06 relaxation and search for lower states, in the DFT code (144 atoms): 34 s on one H100.", "HSE06 relaxations and searches for lower states under strain of the perfect supercell, in the DFT code, 2 runs (144 atoms): 54 to 107 s each on one H100.", "HSE06 relaxations and searches for lower states under strain of the perfect supercell, in the DFT code (144 atoms): 51 s on one H200.", "HSE06 relaxations and searches for lower states under strain, in the DFT code (144 atoms): 220 s on one H100.", "DD-r²SCAN relaxation and search for lower states of the perfect supercell, in the DFT code (144 atoms): 49 s on one H200.", "DD-r²SCAN relaxation and search for lower states, in the DFT code (144 atoms): 46 s on one H100.", "r²SCAN relaxation and search for lower states of the perfect supercell, in the DFT code (144 atoms): 147 s on 8 vCPUs (AMD EPYC).", "r²SCAN relaxation and search for lower states, in the DFT code (144 atoms): 253 s on 8 vCPUs (AMD EPYC 9755)."]}